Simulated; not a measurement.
{"formula": "La3MnC3", "space_group": "Cmcm", "property": "orbital make-up of the electronic states", "method": {"name": "r²SCAN, with Löwdin's projections of the states", "program": "our DFT code", "known_error": "In our tests on 61 crystals, our DFT code and VASP agreed within 0.05 eV on a centre and 1 point on a share nine times in ten, but another choice of orbitals often changes a share by 10 to 60% of itself, and typically moves a centre by 0.1 eV, or by 0.3 for an early metal's d and 0.7 for a metal's p."}, "notes": ["Our DFT code projects the states on free atoms' orbitals, made orthogonal by Löwdin's method, and our own script averages over energy, so counts and shares are approximate.", "A shell's centre is the mean energy of the middle 80% of its filled states, over all its element's atoms, and its marks are the means around their 10% and 90% points. Its count includes its share of the bonds, so a formally empty shell has one too.", "Energies are from the Fermi level, and states are counted down to −12 eV, or −17 for La 5d and C 2p. A shell may have gaps between its marks, so its centre is a mean and needn't be a level. Weight in a distant band can pull a mark far out, and the centre too.", "Densities of states are of both spins, and are converged to about 5%, except beside narrow peaks and in dips. Those at the Fermi level are averaged over about 0.1 eV, so beside a steep edge they take in its tail.", "The rest of the states lies in shells that aren't named, such as most elements' outer s, or in no orbital, as between the atoms. Most metals' empty p shells aren't projected on, so their neighbours' counts and shares take in part of that weight.", "The d shell of La is wide enough to take in part of the neighbours' states, so its weight in the filled states and at the Fermi level can be too high.", "The f shell of La is empty in the free atom, so its count is mixed in from other states, and its weight in the filled states and at the Fermi level depends much on the projection.", "The remaining notes are on the crystal's structure and ground state.", "r²SCAN can give a metal moments that are too large, or that the real one lacks, and can choose the wrong order."], "values": {"filled_shells": {"La 5d": {"electrons_per_atom": 2.0, "centre_eV": null, "lower_mark_eV": null, "upper_mark_eV": -0.4}, "La 4f": {"electrons_per_atom": 0.2, "centre_eV": -2.05, "lower_mark_eV": -6.1, "upper_mark_eV": -0.3}, "Mn 3d": {"electrons_per_atom": 5.7, "centre_eV": -2.68, "lower_mark_eV": -5.1, "upper_mark_eV": -1.0}, "C 2p": {"electrons_per_atom": 3.2, "centre_eV": -2.54, "lower_mark_eV": -3.7, "upper_mark_eV": -1.3}}, "states_at_the_fermi_level_per_eV_per_atom": 0.44, "mean_states_per_eV_per_atom_in_ranges_from_the_fermi_level": {"−1.5 to 0 eV": 0.42, "−0.3 to 0 eV": 0.37, "0 to 0.3 eV": 0.42, "0 to 1.5 eV": 0.7}, "shares_at_the_fermi_level_percent": {"La 5d": 54, "Mn 3d": 20, "C 2p": 15, "La 4f": 6, "the rest": 5}, "states_at_the_fermi_level_per_eV_per_atom_of_its_element": {"La 5d": 0.55, "La 4f": 0.063, "Mn 3d": 0.61, "C 2p": 0.15}}, "structure": {"cell": {"a": 8.798, "b": 10.766, "c": 5.532}, "sites": [["La", "4c", 0, 0.1105, 0.25], ["La", "8g", 0.2035, 0.378, 0.25], ["Mn", "4c", 0, 0.7018, 0.25], ["C", "4c", 0, 0.8734, 0.25], ["C", "8g", 0.1851, 0.6339, 0.25]], "relaxed_in": "r²SCAN", "starting_structure": "a guess, made by putting other elements into a known structure and scaling its cell"}, "ground_state": {"method": "r²SCAN", "program": "our DFT code", "energy_above_hull_meV_per_atom": 94, "magnetic_order": "antiferromagnetic"}, "notes_on_the_results": {"notes": ["Part of La 5d lies far down, among the s bands, which pull its lower mark down to −8.9 eV, and can pull its centre too, which comes out at −2.69 eV, so neither is given as a value.", "Within 1.5 eV of the Fermi level the density of states, per eV and atom and averaged over about 0.1 eV, is highest (1.02) at the lower end of that range. Within 1.5 eV of the Fermi level it is lowest (0.14) at −0.70 eV."]}, "run_times": {"this_property": ["Our DFT code, r²SCAN single point with density of states (14 atoms, 175 k-points, 1,200-point k-mesh for the density of states, spin-polarised): 3.5 min on 16 vCPUs (AMD EPYC)."]}}